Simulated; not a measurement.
{"series": "Local modes of N_i–O_i(+1) across hosts", "what_changes": "the host", "about": "These values are gathered from the members' own records, and the series may have further members that aren't given here. A pair of members is compared in the methods that have both. The methods disagree on it if two put it in opposite orders, each by more than any stated margin, and it's otherwise too close to tell if one is within that margin. Signs are counted likewise. A percentage is null where the mean size is within the margin. Agreement between methods doesn't show that they're right.", "quantities": [{"quantity": "the harmonic wavenumber of the highest local vibrational mode of the defect's light atoms and their neighbours, in cm⁻¹", "methods_and_checks": ["Plane-wave PAW DFT in VASP, by finite displacements, in cells of 64 to 224 sites. Each method relaxes the defect itself, on one fixed lattice. A mode counts as local only outside the host's phonon bands, so a defect with none may still vibrate faster than one whose mode lies in a gap between them. Another method's value is for the mode that is highest in r²SCAN, though it may not be that method's own highest. It's r²SCAN's value times their ratio, which may be from a smaller cell or fewer k-points. A small v is a vacancy. For modes of heavier atoms, r²SCAN passed a check against 45 measured lines in semiconductors, with none in an oxide. It found no mode for one. Its harmonic values of the rest were 2.0% off on average and 9% at worst, and its changes between defects in one host were 8% off, with the right sign in 269 of the 270 that were over 3%. HSE06 was about 2% off, and PBEsol and RPBE 3 to 4% too low."], "members": [{"member": "4H-SiC", "note": "In r²SCAN it lies 40% above the host's phonon bands. The light atom with the largest share is N (73%), which is nearest to C at 1.44 Å and C at 1.49 Å.", "r²SCAN": 1336.0, "HSE06": 1360.0, "PBEsol": 1308.0, "RPBE": 1313.0}, {"member": "silicon", "note": "In r²SCAN it lies 94% above the host's phonon bands. The light atom with the largest share is N (82%), which is nearest to Si at 1.72 Å and Si at 1.74 Å.", "r²SCAN": 1008.0, "HSE06": 1018.0, "PBEsol": 983.0, "RPBE": 978.0}], "agreement": {"margin": 10.0, "all methods": {"on_each_member's_sign": {"agree": 2, "disagree": 0}, "on_each_pair's_order": {"agree": 1, "disagree": 0}}, "HSE06 against r²SCAN": {"on_each_member's_sign": {"agree": 2, "disagree": 0}, "on_each_pair's_order": {"agree": 1, "disagree": 0}, "mean_difference": 17.0, "mean_absolute_difference_as_percent_of_the_mean_size": 1.5, "mean_absolute_difference_in_changes_between_members_as_percent_of_their_mean_size": 4.3}, "PBEsol against r²SCAN": {"on_each_member's_sign": {"agree": 2, "disagree": 0}, "on_each_pair's_order": {"agree": 1, "disagree": 0}, "mean_difference": -26.5, "mean_absolute_difference_as_percent_of_the_mean_size": 2.3, "mean_absolute_difference_in_changes_between_members_as_percent_of_their_mean_size": 0.9}, "RPBE against r²SCAN": {"on_each_member's_sign": {"agree": 2, "disagree": 0}, "on_each_pair's_order": {"agree": 1, "disagree": 0}, "mean_difference": -26.5, "mean_absolute_difference_as_percent_of_the_mean_size": 2.3, "mean_absolute_difference_in_changes_between_members_as_percent_of_their_mean_size": 2.1}}}]}